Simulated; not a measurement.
{"formula": "Ca2Cu7Ga3", "space_group": "P2/m", "property": "plasma frequency and Fermi velocity", "method": {"name": "r²SCAN", "program": "The DFT code and BoltzTraP2 26.3.1", "known_error": "In our tests on 28 metals, its plasma frequencies missed the measured ones by 13% in the median and were mostly too high, most of all in the magnets Fe and FeSn, at 1.7 and 2.6 times the measured."}, "notes": ["BoltzTraP2 interpolated the bands from 6204 irreducible k-points. The sums over the Fermi surface are at 300 K, without spin–orbit coupling. The plasma frequency is Drude's, unscreened. All electrons are taken to have one mean free path λ, which isn't calculated. Correlations that make electrons heavier are left out."], "structure": {"cell": {"a": 5.162, "b": 4.066, "c": 8.887, "beta": 90.52}, "sites": [["Ca", "2m", 0.2487, 0, 0.2478], ["Cu", "1b", 0, 0.5, 0], ["Cu", "1e", 0.5, 0.5, 0], ["Cu", "1f", 0, 0.5, 0.5], ["Cu", "2m", 0.2486, 0, 0.5835], ["Cu", "2m", 0.2513, 0, 0.9177], ["Ga", "1h", 0.5, 0.5, 0.5], ["Ga", "2n", 0.2397, 0.5, 0.7553]], "relaxed_in": "r²SCAN", "starting_structure": "a guess, made by putting other elements into another crystal's structure, and relaxing or resizing it with learned potentials"}, "values": {"plasma_frequency_eV": 6.07, "rms_fermi_velocity_1e5_m_per_s": 7.3, "resistivity_times_mean_free_path_1e-16_ohm_m2": 10.6, "lowest_plasma_frequency_eV": 5.01, "highest_plasma_frequency_eV": 6.93, "resistivity_times_mean_free_path_along_best_axis_1e-16_ohm_m2": 8.32, "resistivity_times_mean_free_path_along_worst_axis_1e-16_ohm_m2": 14.8}, "ground_state": {"method": "r²SCAN", "program": "dft", "energy_above_hull_meV_per_atom": 0, "magnetic_order": "none"}, "notes_on_the_results": {"notes": ["The plasma frequency is 6.93 eV along b, 6.11 at 2° from c and 5.01 at 2° from the normal to the bc plane, with a root mean square of 6.07. On their own k-mesh, these sums have 0.41 states per eV and atom at the Fermi level.", "The resistivity times λ is 8.32 × 10⁻¹⁶ Ω m² along b, 10.6 normal to the ab plane and 14.8 along a, with a harmonic mean of 10.6."]}, "run_times": {"this_property": ["r²SCAN single point with band energies, 17 runs (12 atoms, 252 k-points): from 16 s (bands at 116 k-points) to 38 s (bands at 320 k-points) on 16 vCPUs (AMD EPYC), summing to 8.4 min.", "BoltzTraP2, band interpolation and Boltzmann transport, 4 runs (12 atoms, 8 bands): from 7 s (301 irreducible k-points) to 22 s (2,227 irreducible k-points) on 4 vCPUs (AMD EPYC), summing to 48 s.", "BoltzTraP2, band interpolation and Boltzmann transport (12 atoms, 8 bands, 6,204 irreducible k-points): 1.8 min on 32 vCPUs (AMD EPYC).", "Together these used 3.3 vCPU-hours."]}}